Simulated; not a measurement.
{"material": "Fm-3m CaF₂(110) on Pnma CaTiO₃(001)", "family": "junctions of semiconductors and insulators", "design": {"substrate": "CaTiO3", "film": "CaF2", "fit": 1}, "method": "One abrupt interface between two stoichiometric slabs in vacuum, at 0 K, with the film strained to the substrate. Indices are on the axes of each space group's standard setting. Each crystal was relaxed beforehand in r²SCAN+rVV10 in VASP. The learned potential PET-MAD ranked its faces and endings, and with D3 chose the arrangement, and but for magnetic metals and some other magnets set the film's thinning and inner displacements and each slab's far face, which DFT holds as they are. r²SCAN+rVV10 in our DFT code (PAW, 480 eV, dipole correction) relaxed up to 6 Å on each side of the interface, and the same atoms of each slab alone, for up to three pairs of endings. The values are those of the pair with the highest work of separation less the cost of its two cuts, which is the potential's less what the bare slabs gain in DFT. Band edges are those of the unstrained bulk crystals in HSE06, plus any spin–orbit shift from r²SCAN in VASP, lined up by the atoms' potentials in each slab's middle, and followed to the interface along any field there.", "check_against_measurements": {"summary": "The valence offsets were compared with published measurements on 103 pairs, whatever face was measured, and the conduction offsets on 40, many of them derived from measured gaps. They were 0.91 and 0.93 eV off (root mean square). Half of the valence offsets were within 0.38 eV, but 19 missed by over 1 eV, and the worst by 3.9 eV. Sorted afterwards, those with a face that is said to be made neutral by a partly filled plane, or with a warning of a field, did no better than predicting no change, and those with a gap of over 6 eV were about 1.2 eV off. The work and the dipole are unchecked. About a fifth of the library was added after this comparison: most of its magnets, ordered alloys and semimetals, every crystal of over 24 atoms, and those with Pr, Nd or a noble gas.", "properties": {"valence offset": {"bar": "missed, with a mean error in a change of 0.92 eV, against a bar of 0.35 and 1.76 for predicting no change", "least_change_taken_as_resolved": "0.95 eV"}, "conduction offset": {"bar": "missed, with a mean error in a change of 0.70 eV, against a bar of 0.35 and 1.42 for predicting no change", "least_change_taken_as_resolved": "0.95 eV"}}}, "known_limit": "Our DFT code often warns that a k-mesh, which is shifted off Γ, lacks the crystal's symmetry. For 107 bulk crystals with that warning, the HSE06 gaps were within 0.1 eV of VASP's. Its effect on the slabs is untested.", "warnings": ["Nothing tests how far the two crystals would react in time, or whether this interface could be grown. Other faces, endings or oxygen contents can give very different values."], "substrate": {"formula": "CaTiO3", "space_group": "Pnma", "lattice_lengths_A": [5.444, 7.62, 5.363], "face": "(001)", "cells_in_the_ending": 1, "outer_planes_before_relaxing": "O₂, O at 0.7 Å, Ca₂Ti₂ at 1.1 Å, O at 1.5 Å", "on_the_relaxed_bare_face": "each element's outermost atom lies at a depth of 0.0 Å for O, 0.7 Å for Ca and 0.9 Å for Ti", "hse06_gap_eV": 3.93, "r2scan_rvv10_gap_without_spin_orbit_coupling_eV": 2.82, "spin_orbit_coupling_included": false, "bare_ionisation_energy_eV": 7.32, "bare_electron_affinity_eV": 3.4}, "film": {"formula": "CaF2", "space_group": "Fm-3m", "lattice_lengths_A": [5.427, 5.427, 5.427], "face": "(110)", "cells_in_the_ending": 1, "outer_planes_before_relaxing": "CaF₂, CaF₂ at 1.9 Å", "on_the_relaxed_bare_face": "each element's outermost atom lies at a depth of 0.0 Å for F and 0.2 Å for Ca", "note": "The lattice lengths are the unstrained crystal's, and the bare levels the strained film's.", "hse06_gap_eV": 9.49, "r2scan_rvv10_gap_without_spin_orbit_coupling_eV": 7.94, "spin_orbit_coupling_included": false, "bare_ionisation_energy_eV": 8.81, "bare_electron_affinity_eV": -0.69}, "fit": "2 cells of CaF₂(110) on 1 of CaTiO₃(001), with [001] along [100], in 41.5 Å² and 130 atoms; the film is strained by +0.3% and −0.7% in the plane and +0.2% along its normal", "values": {"valence_offset_eV": -2.15, "conduction_offset_eV": 3.42, "work_of_separation_J_per_m2": 1.02, "shortest_distance_across_A": 2.26, "interface_dipole_eV": -0.66, "alignment": "straddling (type I), with the lower conduction edge in CaTiO₃ and the higher valence edge in CaTiO₃"}, "standard_errors": {}, "definitions": {"valence_offset_eV": "The film's valence edge less the substrate's.", "conduction_offset_eV": "The film's conduction edge less the substrate's.", "work_of_separation_J_per_m2": "The energy to part the interface into two relaxed slabs, with the film still strained.", "shortest_distance_across_A": "The shortest distance between an atom of the substrate and one of the film.", "interface_dipole_eV": "How far joining raises the film's levels against the substrate's, from where a common vacuum level puts them."}, "search": ["the learned potential PET-MAD, with D3's dispersion, relaxed 32 placings, and has a work of separation of 1.11 J/m² for this one", "CaTiO₃ ends, before relaxing and in one cell of its face, in O₂, O at 0.7 Å, Ca₂Ti₂ at 1.1 Å, O at 1.5 Å", "CaF₂ ends, before relaxing and in one cell of its face, in CaF₂, CaF₂ at 1.9 Å"], "other_endings": [], "bonding": "shortest distance across 2.26 Å (Ca–O, the film's atom first); contacts within 1.17 times their covalent radii and 0.7 Å of both atoms' shortest: Ca–O 4.8 per nm² at 2.26 Å, F–Ca 4.8 per nm² at 2.32–2.55 Å", "structure": {"cell_A": [[5.444, 0.0, 0.0], [0.0, 7.62, 0.0], [0.0, 0.0, 50.4]], "symbols": "O O O Ca Ti Ti Ca O O O O O O Ca Ti Ti Ca O O O O O O Ca Ti Ti Ca O O O O O O Ca Ti Ti Ca O O O O O O Ca Ti Ti Ca O O O O O O Ca Ti Ti Ca O O O O O O Ca Ti Ti Ca O O O Ca F F Ca F F Ca F F Ca F F Ca F F Ca F F Ca F F Ca F F Ca F F Ca F F Ca F F Ca F F Ca F F Ca F F Ca F F Ca F F Ca F F Ca F F Ca F F Ca F F", "substrate_atoms": 70, "positions_from_the_learned_potential_A": [[1.77, 3.75, 6.53], [1.77, 0.07, 6.53], [5.26, 5.72, 7.0], [2.92, 1.91, 7.44], [0.28, 7.57, 7.45], [0.28, 3.86, 7.45], [2.89, 5.72, 7.23], [5.28, 1.91, 7.47], [3.81, 4.02, 8.53], [3.81, 7.42, 8.54], [1.05, 4.06, 9.08], [1.05, 7.37, 9.08], [2.57, 1.9, 9.71], [5.23, 5.72, 10.11], [2.79, 0.01, 10.09], [2.79, 3.81, 10.09], [0.24, 1.91, 10.16], [2.84, 5.72, 10.5], [4.3, 3.5, 11.24], [4.3, 0.31, 11.24], [1.58, 3.51, 11.67], [1.58, 0.3, 11.67], [0.1, 5.72, 12.39], [2.95, 1.9, 12.75], [0.0, 0.0, 12.8], [0.0, 3.81, 12.8], [2.5, 5.72, 12.84], [5.34, 1.9, 13.2], [3.86, 4.11, 13.92], [3.86, 7.32, 13.92], [1.14, 4.11, 14.36], [1.14, 7.32, 14.36], [2.62, 1.9, 15.07], [5.22, 5.72, 15.43], [2.72, 0.0, 15.48], [2.72, 3.81, 15.48], [0.22, 1.9, 15.52], [2.82, 5.72, 15.89], [4.3, 3.51, 16.6], [4.3, 0.3, 16.6], [1.58, 3.51, 17.04], [1.58, 0.3, 17.04], [0.1, 5.72, 17.75], [2.95, 1.9, 18.11], [0.0, 0.0, 18.16], [0.0, 3.81, 18.16], [2.5, 5.72, 18.2], [5.34, 1.9, 18.57], [3.89, 4.12, 19.24], [3.89, 7.31, 19.24], [1.18, 4.11, 19.72], [1.18, 7.32, 19.72], [2.64, 1.9, 20.45], [5.22, 5.72, 20.75], [2.68, 0.0, 20.87], [2.68, 3.84, 20.88], [0.28, 1.91, 20.82], [2.89, 5.71, 21.25], [4.47, 3.59, 21.76], [4.47, 0.22, 21.76], [1.72, 3.6, 22.46], [1.72, 0.21, 22.46], [0.2, 5.71, 23.3], [2.57, 1.9, 23.94], [5.27, 0.04, 23.35], [5.27, 3.76, 23.35], [2.55, 5.72, 23.71], [0.18, 1.9, 23.73], [3.81, 3.87, 24.39], [3.81, 7.56, 24.39], [0.99, 1.9, 43.68], [2.28, 7.62, 43.87], [5.14, 7.62, 43.87], [3.71, 7.62, 42.01], [5.07, 1.9, 41.91], [2.35, 1.9, 41.9], [0.99, 1.91, 39.98], [2.36, 0.0, 40.02], [5.07, 0.0, 40.02], [3.71, 0.0, 38.08], [5.08, 1.91, 38.08], [2.34, 1.91, 38.08], [0.99, 1.91, 36.16], [2.36, 0.0, 36.16], [5.07, 0.0, 36.16], [3.71, 0.0, 34.23], [5.08, 1.91, 34.23], [2.34, 1.91, 34.23], [0.99, 1.91, 32.31], [2.36, 0.0, 32.31], [5.07, 0.0, 32.31], [3.72, 0.0, 30.42], [5.08, 1.91, 30.38], [2.35, 1.91, 30.34], [0.98, 1.9, 28.41], [2.35, 7.61, 28.4], [5.1, 7.61, 28.53], [3.78, 7.59, 26.66], [4.99, 1.9, 26.66], [2.36, 1.9, 26.22], [0.99, 5.71, 43.68], [2.28, 3.81, 43.87], [5.14, 3.81, 43.87], [3.71, 3.81, 42.01], [5.07, 5.71, 41.91], [2.35, 5.71, 41.9], [0.99, 5.72, 39.98], [2.36, 3.81, 40.02], [5.07, 3.81, 40.02], [3.71, 3.81, 38.08], [5.08, 5.72, 38.08], [2.34, 5.72, 38.08], [0.99, 5.72, 36.16], [2.36, 3.81, 36.16], [5.07, 3.81, 36.16], [3.71, 3.81, 34.23], [5.08, 5.72, 34.23], [2.34, 5.72, 34.23], [0.99, 5.72, 32.31], [2.36, 3.81, 32.31], [5.07, 3.81, 32.31], [3.72, 3.81, 30.42], [5.08, 5.72, 30.39], [2.35, 5.72, 30.35], [0.98, 5.72, 28.42], [2.35, 3.82, 28.4], [5.1, 3.82, 28.53], [3.78, 3.84, 26.66], [5.05, 5.71, 26.61], [2.36, 5.72, 26.12]], "relaxed_positions_A": [[1.77, 3.75, 6.53], [1.77, 0.07, 6.53], [5.26, 5.72, 7.0], [2.92, 1.91, 7.44], [0.28, 7.57, 7.45], [0.28, 3.86, 7.45], [2.89, 5.72, 7.23], [5.28, 1.91, 7.47], [3.81, 4.02, 8.53], [3.81, 7.42, 8.54], [1.05, 4.06, 9.08], [1.05, 7.37, 9.08], [2.57, 1.9, 9.71], [5.23, 5.72, 10.11], [2.79, 0.01, 10.09], [2.79, 3.81, 10.09], [0.24, 1.91, 10.16], [2.84, 5.72, 10.5], [4.3, 3.5, 11.24], [4.3, 0.31, 11.24], [1.58, 3.51, 11.67], [1.58, 0.3, 11.67], [0.1, 5.72, 12.39], [2.95, 1.9, 12.75], [0.0, 0.0, 12.8], [0.0, 3.81, 12.8], [2.5, 5.72, 12.84], [5.34, 1.9, 13.2], [3.86, 4.11, 13.92], [3.86, 7.32, 13.92], [1.14, 4.11, 14.36], [1.14, 7.32, 14.36], [2.62, 1.9, 15.07], [5.22, 5.72, 15.43], [2.72, 0.0, 15.48], [2.72, 3.81, 15.48], [0.22, 1.9, 15.52], [2.82, 5.72, 15.89], [4.3, 3.51, 16.6], [4.3, 0.3, 16.6], [1.58, 3.51, 17.04], [1.58, 0.3, 17.04], [0.1, 5.72, 17.75], [2.95, 1.9, 18.11], [0.0, 0.0, 18.16], [0.0, 3.81, 18.16], [2.5, 5.72, 18.2], [5.34, 1.9, 18.57], [3.88, 4.12, 19.25], [3.88, 7.31, 19.25], [1.17, 4.11, 19.74], [1.17, 7.32, 19.74], [2.64, 1.9, 20.46], [5.21, 5.72, 20.76], [2.68, -0.0, 20.87], [2.68, 3.83, 20.87], [0.28, 1.91, 20.82], [2.89, 5.71, 21.26], [4.47, 3.58, 21.78], [4.47, 0.23, 21.78], [1.72, 3.6, 22.48], [1.72, 0.2, 22.48], [0.2, 5.71, 23.32], [2.58, 1.9, 23.92], [5.28, 0.05, 23.36], [5.28, 3.76, 23.36], [2.56, 5.72, 23.67], [0.19, 1.9, 23.77], [3.81, 3.87, 24.4], [3.81, 7.56, 24.4], [1.02, 1.9, 43.67], [2.31, 7.62, 43.85], [5.17, 7.62, 43.86], [3.74, 7.62, 41.99], [5.1, 1.9, 41.89], [2.38, 1.9, 41.89], [1.02, 1.91, 39.97], [2.39, -0.0, 40.0], [5.1, -0.0, 40.0], [3.74, 0.0, 38.07], [5.11, 1.91, 38.07], [2.38, 1.9, 38.07], [1.02, 1.91, 36.14], [2.39, 0.0, 36.14], [5.1, 0.0, 36.14], [3.74, 0.0, 34.22], [5.11, 1.91, 34.22], [2.38, 1.9, 34.22], [1.02, 1.91, 32.3], [2.39, 0.0, 32.3], [5.1, 0.0, 32.3], [3.75, 0.0, 30.4], [5.11, 1.91, 30.38], [2.38, 1.91, 30.35], [1.02, 1.91, 28.4], [2.39, 7.62, 28.42], [5.14, 7.61, 28.54], [3.8, 7.59, 26.66], [5.0, 1.91, 26.7], [2.38, 1.9, 26.24], [1.02, 5.71, 43.67], [2.31, 3.81, 43.85], [5.17, 3.81, 43.86], [3.74, 3.81, 41.99], [5.1, 5.71, 41.89], [2.38, 5.71, 41.89], [1.02, 5.72, 39.97], [2.39, 3.81, 40.0], [5.1, 3.81, 40.0], [3.74, 3.81, 38.07], [5.11, 5.72, 38.07], [2.38, 5.72, 38.07], [1.02, 5.72, 36.14], [2.39, 3.81, 36.14], [5.1, 3.81, 36.14], [3.74, 3.81, 34.22], [5.11, 5.72, 34.22], [2.38, 5.72, 34.22], [1.02, 5.72, 32.3], [2.39, 3.81, 32.3], [5.1, 3.81, 32.3], [3.75, 3.81, 30.4], [5.11, 5.72, 30.39], [2.38, 5.72, 30.35], [1.03, 5.72, 28.4], [2.39, 3.81, 28.42], [5.14, 3.82, 28.54], [3.8, 3.84, 26.66], [5.06, 5.72, 26.65], [2.37, 5.72, 26.22]], "largest_force_eV_per_A": 0.028}, "run_times": ["structure search with the learned potential PET-MAD and D3 (130 atoms): 221 s on 16 vCPUs (AMD EPYC).", "r²SCAN+rVV10 potentials and edges of a bulk crystal in our DFT code, 2 runs (3 to 20 atoms): 9 to 10 s each on 16 vCPUs (AMD EPYC, Intel Xeon).", "HSE06 band edges of a bulk crystal in our DFT code (20 atoms): 12 s on 60 vCPUs (AMD EPYC).", "HSE06 band edges of a bulk crystal in our DFT code (3 atoms): 5 s on 16 vCPUs (Intel Xeon).", "r²SCAN+rVV10 relaxation of a slab in our DFT code, 3 runs (60 to 130 atoms): 37 to 318 s each on 16 vCPUs (AMD EPYC).", "r²SCAN+rVV10 single point of a slab in our DFT code, 3 runs (60 to 130 atoms): 33 to 153 s each on 16 vCPUs (AMD EPYC, Intel Xeon)."]}